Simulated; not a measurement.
{"material": "Fm-3m LaAs(100) on Fm-3m SnF₃(100)", "family": "junctions of semiconductors and insulators", "design": {"substrate": "SnF3", "film": "LaAs", "fit": 1}, "method": "Our DFT code. r²SCAN+rVV10 with PAW at 480 eV and a dipole correction, on two stoichiometric slabs that meet at one interface, in vacuum. A metal's slab is about 12 Å thick, and another's about 18 to 22 Å, or less in the densest crystals. The learned potential PET-MAD, with D3, thins the strained film, relaxes each slab's far face, and searches the placings of a few stored endings. It moves a magnetic metal, and some other magnets, only as a whole, and those thin as a usual metal does. For up to three pairs of endings, DFT then relaxes up to 6 Å on each side of the interface, with the rest of the film rigid, and the same atoms of each slab alone. The values are those of the pair with the highest work of separation less the cost of its two cuts, which is the potential's less what the bare slabs gain in DFT. Band edges are the unstrained bulk crystals' in HSE06, plus spin–orbit shifts from r²SCAN in VASP where an element is as heavy as Cu (in a magnet, only with Se, Br, Te or I). They are lined up by the atoms' potentials in each slab's middle, and followed to the interface along any field there. Where a metal's carriers enter r²SCAN's own bands, they are read just behind the relaxed atoms. The crystals were relaxed once beforehand in VASP's r²SCAN+rVV10, and PET-MAD ranked their faces.", "check_against_measurements": {"summary": "The valence offsets were compared with published measurements on 103 pairs, whatever face was measured, and the conduction offsets on 40, many of them derived from measured gaps. They were 0.91 and 0.93 eV off (root mean square). Half of the valence offsets were within 0.38 eV, but 19 missed by over 1 eV, and the worst by 3.9 eV. Sorted afterwards, those with a face that is said to be made neutral by a partly filled plane, or with a warning of a field, did no better than predicting no change, and those with a gap of over 6 eV were about 1.2 eV off. The work and the dipole are unchecked. About a fifth of the library was added after this comparison: most of its magnets, ordered alloys and semimetals, every crystal of over 24 atoms, and those with Pr, Nd or a noble gas.", "properties": {"valence offset": {"bar": "missed, with a mean error in a change of 0.92 eV, against a bar of 0.35 and 1.76 for predicting no change", "least_change_taken_as_resolved": "0.95 eV"}, "conduction offset": {"bar": "missed, with a mean error in a change of 0.70 eV, against a bar of 0.35 and 1.42 for predicting no change", "least_change_taken_as_resolved": "0.95 eV"}}}, "known_limit": "Our DFT code often warns that a k-mesh, which is shifted off Γ, lacks the crystal's symmetry. For 107 bulk crystals with that warning, the HSE06 gaps were within 0.1 eV of VASP's. Its effect on the slabs is untested.", "no_result": "LaAs has no gap in HSE06 with spin–orbit coupling.", "run_times": ["structure search with the learned potential PET-MAD and D3 (72 atoms): 174 s on 16 vCPUs (Intel Xeon).", "r²SCAN+rVV10 potentials and edges of a bulk crystal in our DFT code, 2 runs (2 to 8 atoms): 5 s each on 16 vCPUs (AMD EPYC).", "HSE06 band edges of a bulk crystal in our DFT code, 2 runs (2 to 8 atoms): 5 to 7 s each on 16 vCPUs (AMD EPYC)."]}